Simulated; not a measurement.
{"formula": "LaBi6O4(PO4)4", "space_group": "P-1", "property": "orbital make-up of the electronic states", "method": {"name": "r²SCAN, with Löwdin's projections of the states", "program": "our DFT code", "known_error": "In our tests on 61 crystals, our DFT code and VASP agreed within 0.05 eV on a centre and 1 point on a share nine times in ten, but another choice of orbitals often changes a share by 10 to 60% of itself, and typically moves a centre by 0.1 eV, or by 0.3 for an early metal's d and 0.7 for a metal's p."}, "notes": ["Our DFT code projects the states on free atoms' orbitals, made orthogonal by Löwdin's method, and our own script averages over energy, so counts and shares are approximate.", "A shell's centre is the mean energy of the middle 80% of its filled states, over all its element's atoms, and its marks are the means around their 10% and 90% points. Its count includes its share of the bonds, so a formally empty shell has one too.", "What a shell has below the lowest energy that is counted, as in the 2s bands of N, O and F, is left out, so its count can be short.", "Energies are from the valence-band top, and states are counted down to −12 eV, or −17 for Bi 6s. A shell may have gaps between its marks, so its centre is a mean and needn't be a level. Weight in a distant band can pull a mark far out, and the centre too.", "The shares of the highest filled and the lowest empty state are means over any states that are degenerate with them. Those within 0.3 eV can differ, since a flatter band nearby can outweigh that state.", "The rest of the states lies in shells that aren't named, such as most elements' outer s, or in no orbital, as between the atoms. Most metals' empty p shells aren't projected on, so their neighbours' counts and shares take in part of that weight.", "The d shell of La is wide enough to take in part of the neighbours' states, so its weight in the filled states can be too high.", "The f shell of La is empty in the free atom, so its count is mixed in from other states, and its weight in the filled states depends much on the projection.", "These states are calculated without spin–orbit coupling, which would split Bi 6p.", "The remaining notes are on the crystal's structure and ground state.", "With spin–orbit coupling a gap in r²SCAN is usually too narrow, so it needn't be nearer the real one than the gap without.", "r²SCAN can choose the wrong magnetic order, or give one to a crystal that really has none."], "caution": "The crystal's structure or ground state is in some doubt; see the notes after the results.", "values": {"filled_shells": {"La 5d": {"electrons_per_atom": 1.0, "centre_eV": -5.84, "lower_mark_eV": -8.5, "upper_mark_eV": -3.9}, "La 4f": {"electrons_per_atom": 0.2, "centre_eV": -4.61, "lower_mark_eV": -7.6, "upper_mark_eV": -3.3}, "Bi 6s": {"electrons_per_atom": 1.8, "centre_eV": -10.6, "lower_mark_eV": -12.7, "upper_mark_eV": -3.7}, "Bi 6p": {"electrons_per_atom": 1.3, "centre_eV": -6.02, "lower_mark_eV": -8.9, "upper_mark_eV": -2.2}, "P 3p": {"electrons_per_atom": 1.0, "centre_eV": -7.84, "lower_mark_eV": -8.7, "upper_mark_eV": -5.6}, "O 2p": {"electrons_per_atom": 4.9, "centre_eV": -5.38, "lower_mark_eV": -8.6, "upper_mark_eV": -3.4}}, "shares_within_0.3_eV_of_the_valence_band_top_percent": {"Bi 6p": 60, "O 2p": 24, "Bi 6s": 6, "La 5d": 1, "the rest": 8}, "shares_within_0.3_eV_of_the_conduction_band_bottom_percent": {"Bi 6p": 67, "O 2p": 18, "Bi 6s": 4, "La 5d": 1, "P 3p": 1, "the rest": 9}, "shares_of_the_highest_filled_state_percent": {"Bi 6p": 61, "O 2p": 25, "Bi 6s": 5, "the rest": 8}, "shares_of_the_lowest_empty_state_percent": {"Bi 6p": 66, "O 2p": 18, "Bi 6s": 4, "La 5d": 2, "P 3p": 1, "the rest": 9}}, "structure": {"cell": {"a": 6.983, "b": 7.673, "c": 9.196, "alpha": 106.37, "beta": 95.29, "gamma": 110.69}, "sites": [["La", "1a", 0, 0, 0], ["Bi", "2i", 0.172, 0.6916, 0.6585], ["Bi", "2i", 0.3421, 0.1337, 0.5102], ["Bi", "2i", 0.443, 0.804, 0.0865], ["P", "2i", 0.0458, 0.2681, 0.7513], ["P", "2i", 0.3517, 0.396, 0.2583], ["O", "2i", 0.0679, 0.8102, 0.4214], ["O", "2i", 0.1065, 0.8147, 0.1498], ["O", "2i", 0.1375, 0.2548, 0.2762], ["O", "2i", 0.139, 0.4959, 0.8121], ["O", "2i", 0.2156, 0.1826, 0.7583], ["O", "2i", 0.3056, 0.9199, 0.9173], ["O", "2i", 0.3479, 0.3154, 0.0842], ["O", "2i", 0.3668, 0.6092, 0.3085], ["O", "2i", 0.463, 0.985, 0.6413], ["O", "2i", 0.4701, 0.6193, 0.6413]], "relaxed_in": "r²SCAN", "starting_structure": "a guess, made by putting other elements into another crystal's structure, and relaxing or resizing it with learned potentials"}, "ground_state": {"method": "r²SCAN", "program": "our DFT code", "energy_above_hull_meV_per_atom": 27, "magnetic_order": "antiferromagnetic"}, "notes_on_the_results": {"notes": ["The remaining notes are on the crystal's structure and ground state.", "Each spin is spread over several atoms or lies between them. The spin density's absolute value adds up to 1.09 μB per formula unit, and the moments within atomic spheres, without their signs, to 0.38. The state that counts as parallel spins has a net moment of 1.00 μB per formula unit.", "The ground state's band edges weren't searched for again with spin–orbit coupling, so its gap with that may be too wide.", "Where a spin is spread over several atoms, as here, the gap in r²SCAN was typically about half of HSE06's in our tests."]}, "run_times": {"this_property": ["Our DFT code, r²SCAN single point with density of states (62 atoms, 36 k-points, 252-point k-mesh for the density of states, spin-polarised): 17 min on 16 vCPUs (Intel Xeon)."]}}